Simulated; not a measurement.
{"series": "Ordered monolayers: R–OH → RO* + ½ H₂; bare Au(111); 5.49 molecules per nm²", "what_changes": "the tail", "about": "These values are gathered from the members' own records, and the series may have further members that aren't given here. A pair of members is compared in the methods that have both. The methods disagree on it if two put it in opposite orders, each by more than any stated margin, and it's otherwise too close to tell if one is within that margin. Signs are counted likewise. A percentage is null where the mean size is within the margin. Agreement between methods doesn't show that they're right.", "quantities": [{"quantity": "the energy of the equation, per molecule, in eV", "methods_and_checks": ["Plane-wave PAW DFT in VASP 6.6.1, at 0 K with no vibrations. rev-vdW-DF2 relaxed the structures, and r²SCAN+rVV10, optB88-vdW and BEEF-vdW are single points on those. These calculations missed our marks against measured monolayers, as their changes of work function are off by 69 to 87%, mostly too negative, and their energies are unchecked. A second, harder search of 55 random layers found a packing over 0.1 eV lower for 3 of them, by up to 0.3 eV (16%). It moved their changes of work function, which depend strongly on the packing, by about 0.14 eV (12%) on average, and by up to 1.6 eV."], "members": [{"member": "R = butyl", "rev-vdW-DF2": 0.6, "r²SCAN+rVV10": 0.56, "optB88-vdW": 0.44, "BEEF-vdW": 1.03}, {"member": "R = octyl", "rev-vdW-DF2": 0.24, "r²SCAN+rVV10": 0.19, "optB88-vdW": -0.06, "BEEF-vdW": 0.79}, {"member": "R = dodecyl", "rev-vdW-DF2": -0.11, "r²SCAN+rVV10": -0.16, "optB88-vdW": -0.54, "BEEF-vdW": 0.51}, {"member": "R = octadecyl", "rev-vdW-DF2": -0.63, "r²SCAN+rVV10": -0.7, "optB88-vdW": -1.29, "BEEF-vdW": 0.14}], "agreement": {"margin": 0.1, "all methods": {"on_each_member's_sign": {"agree": 1, "disagree": 2, "too_close_to_tell": 1}, "on_each_pair's_order": {"agree": 6, "disagree": 0}}, "r²SCAN+rVV10 against rev-vdW-DF2": {"on_each_member's_sign": {"agree": 4, "disagree": 0}, "on_each_pair's_order": {"agree": 6, "disagree": 0}, "mean_difference": -0.0525, "mean_absolute_difference_as_percent_of_the_mean_size": 13.3, "mean_absolute_difference_in_changes_between_members_as_percent_of_their_mean_size": 2.2}, "optB88-vdW against rev-vdW-DF2": {"on_each_member's_sign": {"agree": 3, "disagree": 0, "too_close_to_tell": 1}, "on_each_pair's_order": {"agree": 6, "disagree": 0}, "mean_difference": -0.388, "mean_absolute_difference_as_percent_of_the_mean_size": 98.1, "mean_absolute_difference_in_changes_between_members_as_percent_of_their_mean_size": 40.3}, "BEEF-vdW against rev-vdW-DF2": {"on_each_member's_sign": {"agree": 2, "disagree": 2}, "on_each_pair's_order": {"agree": 6, "disagree": 0}, "mean_difference": 0.593, "mean_absolute_difference_as_percent_of_the_mean_size": 150.0, "mean_absolute_difference_in_changes_between_members_as_percent_of_their_mean_size": 27.0}}}, {"quantity": "the change of work function, in eV", "methods_and_checks": ["Plane-wave PAW DFT in VASP 6.6.1, at 0 K with no vibrations. rev-vdW-DF2 relaxed the structures, and r²SCAN+rVV10, optB88-vdW and BEEF-vdW are single points on those. These calculations missed our marks against measured monolayers, as their changes of work function are off by 69 to 87%, mostly too negative, and their energies are unchecked. A second, harder search of 55 random layers found a packing over 0.1 eV lower for 3 of them, by up to 0.3 eV (16%). It moved their changes of work function, which depend strongly on the packing, by about 0.14 eV (12%) on average, and by up to 1.6 eV."], "members": [{"member": "R = butyl", "rev-vdW-DF2": -0.73, "r²SCAN+rVV10": -0.55, "optB88-vdW": -0.67, "BEEF-vdW": -0.46}, {"member": "R = octyl", "rev-vdW-DF2": -0.75, "r²SCAN+rVV10": -0.58, "optB88-vdW": -0.7, "BEEF-vdW": -0.5}, {"member": "R = dodecyl", "rev-vdW-DF2": -0.76, "r²SCAN+rVV10": -0.59, "optB88-vdW": -0.7, "BEEF-vdW": -0.5}, {"member": "R = octadecyl", "rev-vdW-DF2": -0.76, "r²SCAN+rVV10": -0.58, "optB88-vdW": -0.7, "BEEF-vdW": -0.49}], "agreement": {"margin": 0.3, "all methods": {"on_each_member's_sign": {"agree": 4, "disagree": 0}, "on_each_pair's_order": {"agree": 0, "disagree": 0, "too_close_to_tell": 6}}, "r²SCAN+rVV10 against rev-vdW-DF2": {"on_each_member's_sign": {"agree": 4, "disagree": 0}, "on_each_pair's_order": {"agree": 0, "disagree": 0, "too_close_to_tell": 6}, "mean_difference": 0.175, "mean_absolute_difference_as_percent_of_the_mean_size": 23.3, "mean_absolute_difference_in_changes_between_members_as_percent_of_their_mean_size": null}, "optB88-vdW against rev-vdW-DF2": {"on_each_member's_sign": {"agree": 4, "disagree": 0}, "on_each_pair's_order": {"agree": 0, "disagree": 0, "too_close_to_tell": 6}, "mean_difference": 0.0575, "mean_absolute_difference_as_percent_of_the_mean_size": 7.7, "mean_absolute_difference_in_changes_between_members_as_percent_of_their_mean_size": null}, "BEEF-vdW against rev-vdW-DF2": {"on_each_member's_sign": {"agree": 4, "disagree": 0}, "on_each_pair's_order": {"agree": 0, "disagree": 0, "too_close_to_tell": 6}, "mean_difference": 0.263, "mean_absolute_difference_as_percent_of_the_mean_size": 35.0, "mean_absolute_difference_in_changes_between_members_as_percent_of_their_mean_size": null}}}]}